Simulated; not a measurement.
{"formula": "AgIn3Se5", "space_group": "P1", "property": "infrared spectrum", "method": {"name": "r²SCAN+rVV10, from the harmonic vibrations at Γ and the Born charges, with the response to a field in r²SCAN", "program": "dft", "known_error": "In our tests of r²SCAN on 200 measured infrared and Raman lines of 41 crystals, half of the frequencies were within 1.6% and nine in ten within 7%, soft ones worst, but no intensity was compared with a measurement."}, "notes": ["By symmetry, the optical modes are 24A, seen in both Raman and infrared spectra.", "Only a few kinds of bond are examined in naming a mode's motion, so it may also stretch others.", "The lines are at their harmonic, transverse frequencies. Stability away from Γ wasn't calculated. Intensities are areas, averaged over directions and for a mole of the formula as it's written. A relative one has the largest as 100. Only the main shares of the kinetic energy are given.", "The remaining notes are on the crystal's structure and ground state.", "r²SCAN+rVV10 puts Cu's and Ag's filled d levels too high, so such a compound's gap is typically 0.6 to 1.1 eV too narrow, and can close."], "values": {"infrared_active_lines": 24, "strongest_line_cm-1": 184, "its_intensity_km_per_mol": 224, "total_intensity_km_per_mol": 1421, "highest_polar_longitudinal_frequency_cm-1": 243, "lines": [{"frequency_cm-1": 45, "symmetry": "A", "relative_intensity": 0, "raman_active": true, "kinetic_energy": "Ag 58%, Se 23%, In 18%"}, {"frequency_cm-1": 47, "symmetry": "A", "relative_intensity": 2, "raman_active": true, "kinetic_energy": "Ag 46%, Se 29%, In 25%"}, {"frequency_cm-1": 50, "symmetry": "A", "relative_intensity": 2, "raman_active": true, "kinetic_energy": "Ag 50%, Se 33%, In 17%"}, {"frequency_cm-1": 59, "symmetry": "A", "relative_intensity": 3, "raman_active": true, "kinetic_energy": "In 55%, Se 35%"}, {"frequency_cm-1": 67, "symmetry": "A", "relative_intensity": 1, "raman_active": true, "kinetic_energy": "In 73%, Se 27%"}, {"frequency_cm-1": 75, "symmetry": "A", "relative_intensity": 2, "raman_active": true, "kinetic_energy": "In 53%, Se 46%"}, {"frequency_cm-1": 78, "symmetry": "A", "relative_intensity": 3, "raman_active": true, "kinetic_energy": "In 57%, Se 38%"}, {"frequency_cm-1": 83, "symmetry": "A", "relative_intensity": 5, "raman_active": true, "kinetic_energy": "In 57%, Se 42%"}, {"frequency_cm-1": 101, "symmetry": "A", "relative_intensity": 1, "raman_active": true, "kinetic_energy": "Se 47%, In 44%"}, {"frequency_cm-1": 129, "symmetry": "A", "relative_intensity": 18, "raman_active": true, "kinetic_energy": "Se 84%", "motion": "stretches Ag–Se"}, {"frequency_cm-1": 143, "symmetry": "A", "relative_intensity": 36, "raman_active": true, "kinetic_energy": "Se 66%, Ag 26%", "motion": "stretches Ag–Se"}, {"frequency_cm-1": 147, "symmetry": "A", "relative_intensity": 2, "raman_active": true, "kinetic_energy": "Se 89%"}, {"frequency_cm-1": 151, "symmetry": "A", "relative_intensity": 46, "raman_active": true, "kinetic_energy": "Se 56%, Ag 35%", "motion": "stretches Ag–Se"}, {"frequency_cm-1": 174, "symmetry": "A", "relative_intensity": 30, "raman_active": true, "kinetic_energy": "In 51%, Se 49%", "motion": "stretches In–Se"}, {"frequency_cm-1": 175, "symmetry": "A", "relative_intensity": 27, "raman_active": true, "kinetic_energy": "Se 90%", "motion": "stretches In–Se"}, {"frequency_cm-1": 178, "symmetry": "A", "relative_intensity": 21, "raman_active": true, "kinetic_energy": "Se 94%", "motion": "stretches In–Se"}, {"frequency_cm-1": 184, "symmetry": "A", "relative_intensity": 100, "raman_active": true, "kinetic_energy": "Se 71%, In 28%", "motion": "stretches In–Se"}, {"frequency_cm-1": 192, "symmetry": "A", "relative_intensity": 46, "raman_active": true, "kinetic_energy": "Se 76%, In 24%", "motion": "stretches In–Se"}, {"frequency_cm-1": 202, "symmetry": "A", "relative_intensity": 59, "raman_active": true, "kinetic_energy": "Se 60%, In 40%", "motion": "stretches In–Se"}, {"frequency_cm-1": 205, "symmetry": "A", "relative_intensity": 52, "raman_active": true, "kinetic_energy": "Se 70%, In 30%", "motion": "stretches In–Se"}, {"frequency_cm-1": 211, "symmetry": "A", "relative_intensity": 69, "raman_active": true, "kinetic_energy": "Se 59%, In 41%", "motion": "stretches In–Se"}, {"frequency_cm-1": 218, "symmetry": "A", "relative_intensity": 43, "raman_active": true, "kinetic_energy": "Se 60%, In 40%", "motion": "stretches In–Se"}, {"frequency_cm-1": 226, "symmetry": "A", "relative_intensity": 30, "raman_active": true, "kinetic_energy": "Se 57%, In 43%", "motion": "stretches In–Se"}, {"frequency_cm-1": 230, "symmetry": "A", "relative_intensity": 35, "raman_active": true, "kinetic_energy": "Se 58%, In 42%", "motion": "stretches In–Se"}]}, "structure": {"cell": {"a": 5.833, "b": 7.163, "c": 7.208, "alpha": 80.8, "beta": 66.04, "gamma": 66.03}, "sites": [["Ag", "1a", 0, 0, 0], ["In", "1a", 0.3984, 0.7922, 0.3633], ["In", "1a", 0.5587, 0.1981, 0.5701], ["In", "1a", 0.7773, 0.5779, 0.789], ["Se", "1a", 0.1489, 0.3124, 0.9047], ["Se", "1a", 0.324, 0.6545, 0.0926], ["Se", "1a", 0.4916, 0.1216, 0.2652], ["Se", "1a", 0.7741, 0.4806, 0.4541], ["Se", "1a", 0.9285, 0.8963, 0.6819]], "relaxed_in": "r²SCAN+rVV10", "starting_structure": "a guess, made by putting other elements into another crystal's structure, and relaxing or resizing it with learned potentials"}, "ground_state": {"method": "r²SCAN+rVV10", "program": "dft", "energy_above_hull_meV_per_atom": 1, "magnetic_order": "none"}, "notes_on_the_results": {"notes": ["The Born charges, as means over directions and each element's atoms, are 1.10 for Ag, 2.83 for In and −1.92 for Se. A line's dipole needn't follow from the mean Born charges, since their principal values run from −2.67 to −0.95 for Se."]}, "run_times": {"this_property": ["r²SCAN+rVV10 finite-difference Γ-point phonons with their ground state (9 atoms, 120 k-points): 4.9 min on 16 vCPUs (AMD EPYC).", "r²SCAN DFPT permittivity and Born charges with their ground state (9 atoms, 120 k-points, further k-points of its own for the field's response): 1.9 min on 16 vCPUs (AMD EPYC).", "Together these used 1.8 vCPU-hours."]}}